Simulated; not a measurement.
{"series": "Adsorption of compounds of Ta on Si(111), with one H on each top Si atom", "what_changes": "the ligands", "about": "These values are gathered from the members' own records, and the series may have further members that aren't given here. A pair of members is compared in the methods that have both. The methods disagree on it if two put it in opposite orders, each by more than any stated margin, and it's otherwise too close to tell if one is within that margin. Signs are counted likewise. A percentage is null where the mean size is within the margin. Agreement between methods doesn't show that they're right.", "quantities": [{"quantity": "adsorption energy, in eV", "methods_and_checks": ["Plane-wave PAW DFT, with one adsorbate in a periodic slab's cell. A learned potential proposed the poses, r²SCAN+rVV10 relaxed the best, and the other functionals took its lowest structure, which they relaxed again on metals and left as it was elsewhere, so another form may be lower in them. Each value is for the lowest structure found in which the adsorbate stays whole, counted from the clean slab and the free adsorbate, and is negative for binding. A member that reacted in every start, or in effect in its lowest structure, is missing. Reactions weren't searched for and no barrier was calculated, so a member with no remark on a lower product may be only metastable too. Members can also differ in their cell, as each one's coverage shows, and unlike surfaces in their slab's thickness and in how fully they're ended."], "members": [{"member": "TaF5", "note": "0.9 per nm²; Ta bonded to the surface's H at 2.10 Å; counted from the monomer, though its vapour can be largely dimers; its class is unchecked against measurements", "r²SCAN+rVV10": -0.46, "rev-vdW-DF2": -0.4, "RPBE-D3": -0.36, "HSE06-D3": -0.54, "ωB97M-V": -0.45}, {"member": "TaCl5", "note": "0.9 per nm²; Ta partly bonded to the surface's H at 2.32 Å; its class is unchecked against measurements", "r²SCAN+rVV10": -0.39, "rev-vdW-DF2": -0.4, "RPBE-D3": -0.42, "HSE06-D3": -0.66, "ωB97M-V": -0.49}, {"member": "Ta(NMe2)5", "note": "0.9 per nm²; no bond to the surface; its class is unchecked against measurements", "r²SCAN+rVV10": -0.57, "rev-vdW-DF2": -0.6, "RPBE-D3": -0.6, "HSE06-D3": -0.77, "ωB97M-V": -0.73}, {"member": "Ta(NtBu)(NEt2)3", "note": "0.7 per nm²; no bond to the surface; its class is unchecked against measurements", "r²SCAN+rVV10": -0.72, "rev-vdW-DF2": -0.75, "RPBE-D3": -0.73, "HSE06-D3": -0.95, "ωB97M-V": -0.92}], "agreement": {"margin": 0.05, "all methods": {"on_each_member's_sign": {"agree": 4, "disagree": 0}, "on_each_pair's_order": {"agree": 5, "disagree": 1}}, "rev-vdW-DF2 against r²SCAN+rVV10": {"on_each_member's_sign": {"agree": 4, "disagree": 0}, "on_each_pair's_order": {"agree": 5, "disagree": 0, "too_close_to_tell": 1}, "mean_difference": -0.0025, "mean_absolute_difference_as_percent_of_the_mean_size": 6.1, "mean_absolute_difference_in_changes_between_members_as_percent_of_their_mean_size": 26.4}, "RPBE-D3 against r²SCAN+rVV10": {"on_each_member's_sign": {"agree": 4, "disagree": 0}, "on_each_pair's_order": {"agree": 5, "disagree": 1}, "mean_difference": 0.0075, "mean_absolute_difference_as_percent_of_the_mean_size": 7.9, "mean_absolute_difference_in_changes_between_members_as_percent_of_their_mean_size": 37.3}, "HSE06-D3 against r²SCAN+rVV10": {"on_each_member's_sign": {"agree": 4, "disagree": 0}, "on_each_pair's_order": {"agree": 5, "disagree": 1}, "mean_difference": -0.195, "mean_absolute_difference_as_percent_of_the_mean_size": 36.4, "mean_absolute_difference_in_changes_between_members_as_percent_of_their_mean_size": 54.5}, "ωB97M-V against r²SCAN+rVV10": {"on_each_member's_sign": {"agree": 4, "disagree": 0}, "on_each_pair's_order": {"agree": 5, "disagree": 0, "too_close_to_tell": 1}, "mean_difference": -0.113, "mean_absolute_difference_as_percent_of_the_mean_size": 22.0, "mean_absolute_difference_in_changes_between_members_as_percent_of_their_mean_size": 62.7}}}]}